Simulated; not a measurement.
{"material": "Fm-3m TbAs(100) on P4/nmm BaZrN₂(001)", "family": "metals on semiconductors and insulators", "design": {"substrate": "BaZrN2", "film": "TbAs", "fit": 1}, "method": "One abrupt interface between two stoichiometric slabs in vacuum, at 0 K, with the film strained to the substrate. Indices are on the axes of each space group's standard setting. Each crystal was relaxed beforehand in r²SCAN+rVV10 in VASP. The learned potential PET-MAD ranked its faces and endings, and with D3 chose the arrangement, and but for magnetic metals and some other magnets set the film's thinning and inner displacements and each slab's far face, which DFT holds as they are. r²SCAN+rVV10 in our DFT code (PAW, 480 eV, dipole correction) relaxed up to 6 Å on each side of the interface, and the same atoms of each slab alone, for up to three pairs of endings. The values are those of the pair with the highest work of separation less the cost of its two cuts, which is the potential's less what the bare slabs gain in DFT. Band edges are those of the unstrained bulk crystals in HSE06, plus any spin–orbit shift from r²SCAN in VASP, lined up by the atoms' potentials in each slab's middle, and followed to the interface along any field there.", "check_against_measurements": {"summary": "The barriers were compared with published measurements on 249 pairs, whatever face was measured and with a pair's two barriers related by its measured gap, and were 0.45 eV off for electrons and 0.53 for holes (root mean square), with the largest misses on wide gaps. Their differences between two substrates under one metal beat predicting none, though for electrons only narrowly without the gaps of over 5 eV, but those between two metals on one substrate didn't: they were 0.44 eV off against 0.38, though 70% of those measured at 0.2 eV or more had the right sign. The works were compared with those of 62 pairs, mostly from liquid drops on ceramics or glass and then raised by 28% (the median by which the solid metals' calculated surface energies exceed their liquids' measured surface tensions), and were 0.76 J/m² too high on average, most of all on nitrides, SiC and diamond, and their differences were worse than predicting none (1.04 against 0.54 J/m²). The dipole is unchecked. Where two metals' barriers were calculated to differ by 0.65 eV or more, the measured difference was typically a third of that, so a ranking of metals is the calculation's, and may not hold in real contacts. The 25 electron barriers that were calculated at 0.6 eV or less, with 1.5 eV or more for holes, were 0.5 eV too low on average. About a fifth of the library was added after this comparison: most of its magnets, ordered alloys and semimetals, every crystal of over 24 atoms, and those with Pr, Nd or a noble gas. Eleven electron barriers with those metals, seven of them Cr's, were then 0.77 eV off, or 0.43 without Cr on BN, which was 2.2 eV too low. Three more were stopped unfinished.", "properties": {"electron barrier": {"bar": "missed, with an error in a change of substrate of 0.63 eV, against a bar of 0.40 and 1.31 for predicting no change", "least_change_taken_as_resolved": "0.65 eV"}, "hole barrier": {"bar": "missed, with an error in a change of substrate of 0.80 eV, against a bar of 0.40 and 1.71 for predicting no change", "least_change_taken_as_resolved": "0.8 eV"}}, "failed": {"a barrier's change between two metals on one substrate": "an error of 0.44 eV, against a bar of 0.40 and 0.38 for predicting no change", "work of separation": "an error in a change of 1.04 J/m², against a bar of 0.45 and 0.54 for predicting no change"}}, "known_limit": "Against measurements of liquid metals on crystals with a gap, this method's works of separation did worse than predicting no change. They are those of ideal, clean faces, and can be many times the measured ones, above all on diamond, SiC and nitrides. Where our DFT code holds a lanthanide's 4f shell in the core, it uses pslibrary's PAW files with an added f projector. That projector was set by agreement with VASP, so a repeat in VASP isn't wholly independent.", "warnings": ["The 4f electrons of Tb are held in the core, as for a trivalent atom, by pslibrary's PAW files with an added f projector that was set by agreement with VASP.", "Nothing tests how far the two crystals would react in time, or whether this interface could be grown. Other faces, endings or oxygen contents can give very different values."], "caution": "Some of these results are doubtful; see the notes after them.", "substrate": {"formula": "BaZrN2", "space_group": "P4/nmm", "lattice_lengths_A": [4.163, 4.163, 8.362], "face": "(001)", "cells_in_the_ending": 1, "outer_planes_before_relaxing": "BaN, Zr at 2.2 Å, N₂ at 2.9 Å", "on_the_relaxed_bare_face": "each element's outermost atom lies at a depth of 0.0 Å for Ba, 0.3 Å for N and 2.2 Å for Zr", "hse06_gap_eV": 1.98, "r2scan_rvv10_gap_without_spin_orbit_coupling_eV": 1.43, "spin_orbit_coupling_included": true, "bare_ionisation_energy_eV": 2.73, "bare_electron_affinity_eV": 0.74}, "film": {"formula": "TbAs", "space_group": "Fm-3m", "lattice_lengths_A": [5.824, 5.824, 5.824], "face": "(100)", "cells_in_the_ending": 1, "outer_planes_before_relaxing": "TbAs, TbAs at 2.9 Å", "on_the_relaxed_bare_face": "each element's outermost atom lies at a depth of 0.0 Å for As and 0.1 Å for Tb", "note": "The lattice lengths are the unstrained crystal's, and the bare levels the strained film's.", "bare_work_function_eV": 4.02}, "fit": "1 cell of TbAs(100) on 1 of BaZrN₂(001), with [01-1] along [100], in 17.3 Å² and 32 atoms; the film is strained by +1.1% and +1.1% in the plane and −0.1% along its normal", "values": {"electron_barrier_eV": 0.16, "hole_barrier_eV": 1.83, "work_of_separation_J_per_m2": 1.32, "shortest_distance_across_A": 2.63, "interface_dipole_eV": 3.12}, "standard_errors": {"electron_barrier_eV": 0.2, "hole_barrier_eV": 0.2, "interface_dipole_eV": 0.2}, "definitions": {"electron_barrier_eV": "The substrate's conduction edge less the Fermi level.", "hole_barrier_eV": "The Fermi level less the substrate's valence edge.", "work_of_separation_J_per_m2": "The energy to part the interface into two relaxed slabs, with the film still strained.", "shortest_distance_across_A": "The shortest distance between an atom of the substrate and one of the film.", "interface_dipole_eV": "How far joining raises the film's levels against the substrate's, from where a common vacuum level puts them.", "standard_errors": "Rough allowances for tied endings, a field in a slab, charge in r²SCAN's bands or a semimetal's gap on the k-mesh. They aren't statistical, and leave out the method's own error."}, "search": ["the learned potential PET-MAD, with D3's dispersion, relaxed 32 placings, and has a work of separation of 1.29 J/m² for this one", "BaZrN₂ ends, before relaxing and in one cell of its face, in BaN, Zr at 2.2 Å, N₂ at 2.9 Å", "TbAs ends, before relaxing and in one cell of its face, in TbAs, TbAs at 2.9 Å", "the potential has no spin, and was given Y in place of Tb"], "other_endings": [], "bonding": "shortest distance across 2.63 Å (Tb–N, the film's atom first); contacts within 1.17 times their covalent radii and 0.7 Å of both atoms' shortest: Tb–N 5.8 per nm² at 2.63 Å, As–Ba 5.8 per nm² at 2.95 Å", "structure": {"cell_A": [[4.163, 0.0, 0.0], [0.0, 4.163, 0.0], [0.0, 0.0, 48.0]], "symbols": "Ba N Zr N N Zr N Ba Ba N Zr N N Zr N Ba Ba N Zr N N Zr N Ba Tb As Tb As Tb As Tb As", "substrate_atoms": 24, "positions_from_the_learned_potential_A": [[0.01, 2.08, 7.01], [2.08, 4.16, 7.36], [2.08, 4.16, 9.33], [0.0, 4.16, 10.07], [2.08, 2.08, 10.07], [4.16, 2.08, 10.79], [0.0, 2.08, 12.78], [2.08, 0.0, 12.96], [0.0, 2.08, 15.51], [2.08, 0.0, 15.69], [2.08, 0.0, 17.68], [0.0, 0.0, 18.42], [2.08, 2.08, 18.42], [0.0, 2.08, 19.15], [0.0, 2.08, 21.14], [2.08, 0.0, 21.32], [0.0, 2.08, 23.87], [2.08, 0.0, 24.05], [2.08, 0.0, 26.03], [0.0, 0.0, 26.81], [2.08, 2.08, 26.81], [0.0, 2.09, 27.53], [4.16, 2.09, 29.54], [2.08, 0.0, 29.41], [2.09, 0.01, 40.85], [0.01, 2.09, 40.99], [0.01, 2.09, 38.07], [2.09, 0.0, 38.04], [2.09, 0.01, 35.18], [0.01, 2.09, 35.13], [0.0, 2.09, 32.07], [2.08, 0.01, 32.37]], "relaxed_positions_A": [[0.01, 2.08, 7.01], [2.08, 4.16, 7.36], [2.08, 4.16, 9.33], [0.0, 4.16, 10.07], [2.08, 2.08, 10.07], [4.16, 2.08, 10.79], [0.0, 2.08, 12.78], [2.08, 0.0, 12.96], [0.0, 2.08, 15.51], [2.08, 0.0, 15.69], [2.08, 0.0, 17.68], [0.0, 0.0, 18.42], [2.08, 2.08, 18.42], [0.0, 2.08, 19.15], [0.0, 2.08, 21.14], [2.08, 0.0, 21.32], [0.0, 2.08, 23.87], [2.08, 0.0, 24.05], [2.08, 0.0, 26.04], [0.0, 0.0, 26.78], [2.08, 2.08, 26.78], [0.0, 2.08, 27.53], [4.16, 2.08, 29.52], [2.08, 0.0, 29.43], [2.08, 0.0, 40.91], [0.0, 2.08, 41.05], [0.0, 2.08, 38.13], [2.08, 0.0, 38.1], [2.08, 0.0, 35.24], [0.0, 2.08, 35.18], [0.0, 2.08, 32.16], [2.08, 0.0, 32.39]], "largest_force_eV_per_A": 0.052}, "notes_on_the_results": {"warnings": ["The Fermi level has reached r²SCAN's own conduction band, whose carriers hold it back, so the barriers are less sure. The edges are read just behind the relaxed atoms.", "TbAs has few states at its Fermi level, which its faces, strain or doping can therefore move, and it's calculated without spin–orbit coupling."]}, "run_times": ["structure search with the learned potential PET-MAD and D3 (32 atoms): 84 s on 16 vCPUs (AMD EPYC).", "r²SCAN+rVV10 potentials and edges of a bulk crystal in our DFT code (8 atoms): 4 s on 16 vCPUs (AMD EPYC).", "HSE06 band edges of a bulk crystal in our DFT code (8 atoms): 23 s on 16 vCPUs (AMD EPYC).", "r²SCAN+rVV10 relaxation of a slab in our DFT code (32 atoms): 293 s on 16 vCPUs (AMD EPYC).", "r²SCAN+rVV10 single point of a slab in our DFT code (32 atoms): 662 s on 16 vCPUs (AMD EPYC).", "r²SCAN+rVV10 relaxation of a slab in our DFT code, 2 runs (8 to 24 atoms): 12 to 30 s each on 16 vCPUs (AMD EPYC).", "r²SCAN+rVV10 single point of a slab in our DFT code, 2 runs (8 to 24 atoms): 18 to 86 s each on 16 vCPUs (AMD EPYC)."]}